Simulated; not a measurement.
{"material": "P2₁2₁2₁ BaGeO₃(001) on Fd-3m Si(110)", "family": "junctions of semiconductors and insulators", "design": {"substrate": "Si", "film": "BaGeO3", "fit": 1}, "method": "One abrupt interface between two stoichiometric slabs in vacuum, at 0 K, with the film strained to the substrate. Indices are on the axes of each space group's standard setting. Each crystal was relaxed beforehand in r²SCAN+rVV10 in VASP. The learned potential PET-MAD ranked its faces and endings, and with D3 chose the arrangement, and but for magnetic metals and some other magnets set the film's thinning and inner displacements and each slab's far face, which DFT holds as they are. r²SCAN+rVV10 in our DFT code (PAW, 480 eV, dipole correction) relaxed up to 6 Å on each side of the interface, and the same atoms of each slab alone, for up to three pairs of endings. The values are those of the pair with the highest work of separation less the cost of its two cuts, which is the potential's less what the bare slabs gain in DFT. Band edges are those of the unstrained bulk crystals in HSE06, plus any spin–orbit shift from r²SCAN in VASP, lined up by the atoms' potentials in each slab's middle, and followed to the interface along any field there.", "check_against_measurements": {"summary": "The valence offsets were compared with published measurements on 103 pairs, whatever face was measured, and the conduction offsets on 40, many of them derived from measured gaps. They were 0.91 and 0.93 eV off (root mean square). Half of the valence offsets were within 0.38 eV, but 19 missed by over 1 eV, and the worst by 3.9 eV. Sorted afterwards, those with a face that is said to be made neutral by a partly filled plane, or with a warning of a field, did no better than predicting no change, and those with a gap of over 6 eV were about 1.2 eV off. The work and the dipole are unchecked. About a fifth of the library was added after this comparison: most of its magnets, ordered alloys and semimetals, every crystal of over 24 atoms, and those with Pr, Nd or a noble gas.", "properties": {"valence offset": {"bar": "missed, with a mean error in a change of 0.92 eV, against a bar of 0.35 and 1.76 for predicting no change", "least_change_taken_as_resolved": "0.95 eV"}, "conduction offset": {"bar": "missed, with a mean error in a change of 0.70 eV, against a bar of 0.35 and 1.42 for predicting no change", "least_change_taken_as_resolved": "0.95 eV"}}}, "known_limit": "Our DFT code often warns that a k-mesh, which is shifted off Γ, lacks the crystal's symmetry. For 107 bulk crystals with that warning, the HSE06 gaps were within 0.1 eV of VASP's. Its effect on the slabs is untested.", "warnings": ["Nothing tests how far the two crystals would react in time, or whether this interface could be grown. Other faces, endings or oxygen contents can give very different values."], "caution": "Some of these results are doubtful; see the notes after them.", "substrate": {"formula": "Si", "space_group": "Fd-3m", "lattice_lengths_A": [5.431, 5.431, 5.431], "face": "(110)", "cells_in_the_ending": 1, "outer_planes_before_relaxing": "Si₂, Si₂ at 1.9 Å", "hse06_gap_eV": 1.12, "r2scan_rvv10_gap_without_spin_orbit_coupling_eV": 0.72, "spin_orbit_coupling_included": false, "bare_ionisation_energy_eV": 5.53, "bare_electron_affinity_eV": 4.42}, "film": {"formula": "BaGeO3", "space_group": "P2_12_12_1", "lattice_lengths_A": [4.594, 5.7, 12.793], "face": "(001)", "cells_in_the_ending": 1, "outer_planes_before_relaxing": "O, Ba at 0.5 Å, GeO at 1.2 Å, O at 1.6 Å", "on_the_relaxed_bare_face": "each element's outermost atom lies at a depth of 0.0 Å for O, 0.5 Å for Ba and 1.2 Å for Ge", "note": "The lattice lengths are the unstrained crystal's, and the bare levels the strained film's.", "hse06_gap_eV": 5.51, "r2scan_rvv10_gap_without_spin_orbit_coupling_eV": 4.32, "spin_orbit_coupling_included": true, "bare_ionisation_energy_eV": 6.65, "bare_electron_affinity_eV": 1.15}, "fit": "4 cells of BaGeO₃(001) on 5 of Si(110), with [010] along [001], in 104.3 Å² and 250 atoms; the film is strained by +4.5% and −4.7% in the plane and +0.5% along its normal", "values": {"valence_offset_eV": -4.31, "conduction_offset_eV": 0.08, "work_of_separation_J_per_m2": 1.08, "shortest_distance_across_A": 1.76, "interface_dipole_eV": -3.18, "alignment": "between types I and II, as the two conduction edges are nearly level"}, "standard_errors": {}, "definitions": {"valence_offset_eV": "The film's valence edge less the substrate's.", "conduction_offset_eV": "The film's conduction edge less the substrate's.", "work_of_separation_J_per_m2": "The energy to part the interface into two relaxed slabs, with the film still strained.", "shortest_distance_across_A": "The shortest distance between an atom of the substrate and one of the film.", "interface_dipole_eV": "How far joining raises the film's levels against the substrate's, from where a common vacuum level puts them."}, "search": ["the learned potential PET-MAD, with D3's dispersion, relaxed 32 placings, and has a work of separation of 1.19 J/m² for this one", "Si ends, before relaxing and in one cell of its face, in Si₂, Si₂ at 1.9 Å", "BaGeO₃ ends, before relaxing and in one cell of its face, in O, Ba at 0.5 Å, GeO at 1.2 Å, O at 1.6 Å", "the far face of Si, away from the interface, is capped with hydrogen, which the count of atoms includes", "BaGeO₃ is chiral, and the search may have laid it in either hand"], "other_endings": [], "bonding": "shortest distance across 1.76 Å (O–Si, the film's atom first); contacts within 1.17 times their covalent radii and 0.7 Å of both atoms' shortest: O–Si 3.8 per nm² at 1.76–1.79 Å, Ba–Si 6.7 per nm² at 3.14–3.76 Å", "structure": {"cell_A": [[0.0, 5.431, 0.0], [-19.201, 0.0, 0.0], [0.0, 0.0, 56.0]], "symbols": "Si Si Si Si Si Si Si Si Si Si Si Si Si Si Si Si Si Si Si Si Si Si Si Si H H Si Si Si Si Si Si Si Si Si Si Si Si Si Si Si Si Si Si Si Si Si Si Si Si H H Si Si Si Si Si Si Si Si Si Si Si Si Si Si Si Si Si Si Si Si Si Si Si Si H H Si Si Si Si Si Si Si Si Si Si Si Si Si Si Si Si Si Si Si Si Si Si Si Si H H Si Si Si Si Si Si Si Si Si Si Si Si Si Si Si Si Si Si Si Si Si Si Si Si H H O Ba O Ge O O Ge O Ba O O Ba O Ge O O Ge O Ba O O Ba O Ge O O Ge O Ba O O Ba O Ge O O Ge O Ba O O Ba O Ge O O Ge O Ba O O Ba O Ge O O Ge O Ba O O Ba O Ge O O Ge O Ba O O Ba O Ge O O Ge O Ba O O Ba O Ge O O Ge O Ba O O Ba O Ge O O Ge O Ba O O Ba O Ge O O Ge O Ba O O Ba O Ge O O Ge O Ba O", "substrate_atoms": 130, "positions_from_the_learned_potential_A": [[-15.35, 1.35, 8.48], [-13.43, 0.02, 8.48], [-13.43, 4.08, 10.38], [-15.36, 2.72, 10.38], [-15.36, 1.36, 12.29], [-13.44, 0.0, 12.29], [-13.44, 4.07, 14.2], [-15.36, 2.72, 14.2], [-15.36, 1.36, 16.12], [-13.44, 0.0, 16.12], [-13.44, 4.07, 18.04], [-15.36, 2.72, 18.04], [-15.36, 1.36, 19.96], [-13.44, 0.0, 19.96], [-13.44, 4.07, 21.88], [-15.36, 2.72, 21.88], [-15.36, 1.36, 23.8], [-13.44, 0.0, 23.8], [-13.47, 4.06, 25.66], [-15.38, 2.7, 25.77], [-15.31, 1.37, 27.74], [-13.42, 0.05, 27.49], [-13.32, 4.33, 29.45], [-15.06, 2.87, 29.63], [-15.35, 2.22, 7.26], [-13.43, 4.58, 7.26], [-11.51, 1.35, 8.48], [-9.59, 0.02, 8.48], [-9.59, 4.08, 10.38], [-11.52, 2.72, 10.38], [-11.52, 1.36, 12.29], [-9.6, 0.0, 12.29], [-9.6, 4.07, 14.2], [-11.52, 2.72, 14.2], [-11.52, 1.36, 16.12], [-9.6, 0.0, 16.12], [-9.6, 4.07, 18.04], [-11.52, 2.72, 18.04], [-11.52, 1.36, 19.96], [-9.6, 0.0, 19.96], [-9.6, 4.07, 21.88], [-11.52, 2.72, 21.88], [-11.52, 1.36, 23.8], [-9.6, 0.0, 23.8], [-9.59, 4.07, 25.68], [-11.53, 2.78, 25.64], [-11.57, 1.45, 27.52], [-9.67, 0.13, 27.48], [-9.81, 3.91, 29.01], [-11.64, 2.69, 29.49], [-11.51, 2.22, 7.26], [-9.59, 4.58, 7.26], [-7.67, 1.35, 8.48], [-5.75, 0.02, 8.48], [-5.75, 4.08, 10.38], [-7.67, 2.72, 10.38], [-7.68, 1.36, 12.29], [-5.76, 0.0, 12.29], [-5.76, 4.07, 14.2], [-7.68, 2.72, 14.2], [-7.68, 1.36, 16.12], [-5.76, 0.0, 16.12], [-5.76, 4.07, 18.04], [-7.68, 2.72, 18.04], [-7.68, 1.36, 19.96], [-5.76, 0.0, 19.96], [-5.76, 4.07, 21.88], [-7.68, 2.72, 21.88], [-7.68, 1.36, 23.8], [-5.76, 0.0, 23.8], [-5.75, 4.04, 25.7], [-7.68, 2.71, 25.75], [-7.69, 1.32, 27.67], [-5.81, 5.35, 27.63], [-5.88, 4.02, 29.52], [-7.88, 2.8, 29.5], [-7.67, 2.22, 7.26], [-5.75, 4.58, 7.26], [-3.83, 1.35, 8.48], [-1.91, 0.02, 8.48], [-1.91, 4.08, 10.38], [-3.83, 2.72, 10.38], [-3.84, 1.36, 12.29], [-1.92, 0.0, 12.29], [-1.92, 4.07, 14.2], [-3.84, 2.72, 14.2], [-3.84, 1.36, 16.12], [-1.92, 0.0, 16.12], [-1.92, 4.07, 18.04], [-3.84, 2.72, 18.04], [-3.84, 1.36, 19.96], [-1.92, 0.0, 19.96], [-1.92, 4.07, 21.88], [-3.84, 2.72, 21.88], [-3.84, 1.36, 23.8], [-1.92, 0.0, 23.8], [-1.92, 4.04, 25.73], [-3.84, 2.66, 25.81], [-3.87, 1.24, 27.76], [-1.93, 5.33, 27.7], [-1.95, 3.89, 29.52], [-3.97, 2.72, 29.64], [-3.83, 2.22, 7.26], [-1.91, 4.58, 7.26], [-19.19, 1.35, 8.48], [-17.27, 0.02, 8.48], [-17.27, 4.08, 10.38], [-19.2, 2.72, 10.38], [-19.2, 1.36, 12.29], [-17.28, 0.0, 12.29], [-17.28, 4.07, 14.2], [0.0, 2.72, 14.2], [0.0, 1.36, 16.12], [-17.28, 0.0, 16.12], [-17.28, 4.07, 18.04], [0.0, 2.72, 18.04], [0.0, 1.36, 19.96], [-17.28, 0.0, 19.96], [-17.28, 4.07, 21.88], [-19.2, 2.72, 21.88], [-19.2, 1.36, 23.8], [-17.28, 0.0, 23.8], [-17.29, 4.07, 25.73], [-19.2, 2.67, 25.82], [-19.18, 1.25, 27.79], [-17.21, 5.39, 27.68], [-17.17, 3.94, 29.48], [-19.11, 2.73, 29.67], [-19.19, 2.22, 7.26], [-17.27, 4.58, 7.26], [-1.92, 3.68, 48.74], [-4.21, 5.14, 48.29], [-1.91, 0.83, 47.67], [-1.6, 2.51, 47.55], [-4.59, 2.51, 47.22], [-2.19, 2.98, 45.88], [-3.98, 3.06, 45.62], [-4.29, 4.76, 45.57], [-1.8, 0.38, 44.8], [-4.34, 2.05, 44.29], [-1.96, 4.74, 42.4], [-4.43, 3.11, 41.9], [-1.96, 2.06, 41.23], [-2.28, 0.37, 41.1], [-4.06, 0.3, 40.77], [-1.66, 5.26, 39.48], [-4.68, 5.19, 39.15], [-4.36, 3.5, 39.02], [-2.04, 2.45, 38.35], [-4.36, 0.82, 37.85], [-1.91, 3.54, 35.95], [-4.23, 5.12, 35.58], [-1.95, 0.76, 34.87], [-1.6, 2.43, 34.69], [-4.6, 2.38, 34.2], [-2.17, 2.99, 33.06], [-3.93, 3.13, 32.71], [-4.23, 4.81, 32.77], [-1.81, 0.4, 32.08], [-4.13, 2.08, 31.29], [-6.72, 3.68, 48.74], [-9.01, 5.14, 48.29], [-6.71, 0.83, 47.67], [-6.4, 2.51, 47.55], [-9.39, 2.51, 47.22], [-6.99, 2.98, 45.88], [-8.78, 3.06, 45.62], [-9.09, 4.76, 45.57], [-6.61, 0.38, 44.8], [-9.14, 2.05, 44.29], [-6.76, 4.74, 42.4], [-9.23, 3.11, 41.9], [-6.76, 2.06, 41.23], [-7.08, 0.37, 41.1], [-8.86, 0.3, 40.77], [-6.46, 5.26, 39.48], [-9.48, 5.19, 39.15], [-9.16, 3.5, 39.02], [-6.84, 2.45, 38.35], [-9.16, 0.82, 37.85], [-6.66, 3.56, 35.95], [-9.09, 5.13, 35.47], [-6.77, 0.82, 34.83], [-6.36, 2.47, 34.67], [-9.5, 2.33, 33.81], [-6.91, 3.12, 33.09], [-8.61, 3.14, 32.49], [-9.03, 4.79, 32.43], [-6.47, 0.43, 32.08], [-8.35, 2.14, 31.04], [-11.52, 3.68, 48.74], [-13.81, 5.14, 48.29], [-11.51, 0.83, 47.67], [-11.2, 2.51, 47.55], [-14.19, 2.51, 47.22], [-11.79, 2.98, 45.88], [-13.58, 3.06, 45.62], [-13.89, 4.76, 45.57], [-11.41, 0.38, 44.8], [-13.94, 2.05, 44.29], [-11.56, 4.74, 42.4], [-14.03, 3.11, 41.9], [-11.56, 2.06, 41.23], [-11.88, 0.37, 41.1], [-13.66, 0.3, 40.77], [-11.26, 5.26, 39.48], [-14.28, 5.19, 39.15], [-13.97, 3.5, 39.02], [-11.64, 2.45, 38.35], [-13.96, 0.82, 37.85], [-11.43, 3.44, 35.7], [-13.86, 5.11, 35.49], [-11.51, 0.69, 34.63], [-11.25, 2.37, 34.37], [-14.32, 2.37, 34.12], [-12.02, 2.8, 32.76], [-13.79, 3.1, 32.56], [-13.98, 4.8, 32.78], [-11.44, 0.18, 31.84], [-14.61, 2.26, 31.21], [-16.32, 3.68, 48.74], [-18.61, 5.14, 48.29], [-16.31, 0.83, 47.67], [-16.0, 2.51, 47.55], [-18.99, 2.51, 47.22], [-16.59, 2.98, 45.88], [-18.38, 3.06, 45.62], [-18.69, 4.76, 45.57], [-16.21, 0.38, 44.8], [-18.74, 2.05, 44.29], [-16.36, 4.74, 42.4], [-18.83, 3.11, 41.9], [-16.36, 2.06, 41.23], [-16.68, 0.37, 41.1], [-18.46, 0.3, 40.77], [-16.06, 5.26, 39.48], [-19.08, 5.19, 39.15], [-18.77, 3.5, 39.02], [-16.44, 2.45, 38.35], [-18.76, 0.82, 37.85], [-16.31, 3.49, 35.89], [-18.65, 5.1, 35.57], [-16.38, 0.72, 34.79], [-16.07, 2.39, 34.6], [-19.04, 2.4, 34.24], [-16.73, 2.92, 32.98], [-18.49, 3.12, 32.69], [-18.77, 4.8, 32.76], [-16.27, 0.3, 32.01], [-18.95, 2.1, 31.3]], "relaxed_positions_A": [[-15.35, 1.35, 8.48], [-13.43, 0.02, 8.48], [-13.43, 4.08, 10.38], [-15.36, 2.72, 10.38], [-15.36, 1.36, 12.29], [-13.44, 0.0, 12.29], [-13.44, 4.07, 14.2], [-15.36, 2.72, 14.2], [-15.36, 1.36, 16.12], [-13.44, 0.0, 16.12], [-13.44, 4.07, 18.04], [-15.36, 2.72, 18.04], [-15.36, 1.36, 19.96], [-13.44, 0.0, 19.96], [-13.44, 4.07, 21.88], [-15.36, 2.72, 21.88], [-15.36, 1.36, 23.8], [-13.44, 0.0, 23.8], [-13.47, 4.09, 25.69], [-15.38, 2.71, 25.78], [-15.32, 1.37, 27.75], [-13.4, 0.1, 27.53], [-13.36, 4.28, 29.45], [-15.15, 2.87, 29.59], [-15.35, 2.22, 7.26], [-13.43, 4.58, 7.26], [-11.51, 1.35, 8.48], [-9.59, 0.02, 8.48], [-9.59, 4.08, 10.38], [-11.52, 2.72, 10.38], [-11.52, 1.36, 12.29], [-9.6, 0.0, 12.29], [-9.6, 4.07, 14.2], [-11.52, 2.72, 14.2], [-11.52, 1.36, 16.12], [-9.6, 0.0, 16.12], [-9.6, 4.07, 18.04], [-11.52, 2.72, 18.04], [-11.52, 1.36, 19.96], [-9.6, 0.0, 19.96], [-9.6, 4.07, 21.88], [-11.52, 2.72, 21.88], [-11.52, 1.36, 23.8], [-9.6, 0.0, 23.8], [-9.58, 4.05, 25.67], [-11.54, 2.8, 25.64], [-11.52, 1.5, 27.53], [-9.65, 0.14, 27.47], [-9.82, 3.83, 28.9], [-11.66, 2.7, 29.57], [-11.51, 2.22, 7.26], [-9.59, 4.58, 7.26], [-7.67, 1.35, 8.48], [-5.75, 0.02, 8.48], [-5.75, 4.08, 10.38], [-7.67, 2.72, 10.38], [-7.68, 1.36, 12.29], [-5.76, 0.0, 12.29], [-5.76, 4.07, 14.2], [-7.68, 2.72, 14.2], [-7.68, 1.36, 16.12], [-5.76, 0.0, 16.12], [-5.76, 4.07, 18.04], [-7.68, 2.72, 18.04], [-7.68, 1.36, 19.96], [-5.76, 0.0, 19.96], [-5.76, 4.07, 21.88], [-7.68, 2.72, 21.88], [-7.68, 1.36, 23.8], [-5.76, 0.0, 23.8], [-5.73, 4.03, 25.7], [-7.66, 2.7, 25.74], [-7.65, 1.29, 27.65], [-5.78, 5.32, 27.63], [-5.87, 4.04, 29.56], [-7.85, 2.79, 29.45], [-7.67, 2.22, 7.26], [-5.75, 4.58, 7.26], [-3.83, 1.35, 8.48], [-1.91, 0.02, 8.48], [-1.91, 4.08, 10.38], [-3.83, 2.72, 10.38], [-3.84, 1.36, 12.29], [-1.92, 0.0, 12.29], [-1.92, 4.07, 14.2], [-3.84, 2.72, 14.2], [-3.84, 1.36, 16.12], [-1.92, 0.0, 16.12], [-1.92, 4.07, 18.04], [-3.84, 2.72, 18.04], [-3.84, 1.36, 19.96], [-1.92, 0.0, 19.96], [-1.92, 4.07, 21.88], [-3.84, 2.72, 21.88], [-3.84, 1.36, 23.8], [-1.92, 0.0, 23.8], [-1.91, 4.03, 25.74], [-3.83, 2.65, 25.81], [-3.86, 1.22, 27.77], [-1.92, 5.3, 27.71], [-1.97, 3.92, 29.59], [-3.97, 2.7, 29.59], [-3.83, 2.22, 7.26], [-1.91, 4.58, 7.26], [-19.19, 1.35, 8.48], [-17.27, 0.02, 8.48], [-17.27, 4.08, 10.38], [-19.2, 2.72, 10.38], [-19.2, 1.36, 12.29], [-17.28, 0.0, 12.29], [-17.28, 4.07, 14.2], [0.0, 2.72, 14.2], [0.0, 1.36, 16.12], [-17.28, 0.0, 16.12], [-17.28, 4.07, 18.04], [0.0, 2.72, 18.04], [0.0, 1.36, 19.96], [-17.28, 0.0, 19.96], [-17.28, 4.07, 21.88], [-19.2, 2.72, 21.88], [-19.2, 1.36, 23.8], [-17.28, 0.0, 23.8], [-17.29, 4.07, 25.74], [-19.19, 2.66, 25.82], [-19.18, 1.22, 27.79], [-17.21, 5.37, 27.7], [-17.23, 4.01, 29.59], [-19.15, 2.72, 29.62], [-19.19, 2.22, 7.26], [-17.27, 4.58, 7.26], [-1.92, 3.72, 48.67], [-4.21, 5.19, 48.21], [-1.92, 0.87, 47.6], [-1.61, 2.56, 47.48], [-4.6, 2.55, 47.15], [-2.19, 3.03, 45.81], [-3.98, 3.11, 45.54], [-4.3, 4.81, 45.49], [-1.81, 0.42, 44.73], [-4.35, 2.09, 44.21], [-1.97, 4.78, 42.33], [-4.44, 3.16, 41.83], [-1.97, 2.1, 41.16], [-2.28, 0.42, 41.03], [-4.07, 0.35, 40.7], [-1.67, 5.3, 39.41], [-4.68, 5.23, 39.08], [-4.37, 3.55, 38.95], [-2.04, 2.49, 38.28], [-4.36, 0.87, 37.77], [-1.86, 3.58, 35.93], [-4.21, 5.15, 35.48], [-1.94, 0.83, 34.9], [-1.58, 2.48, 34.65], [-4.61, 2.41, 34.14], [-2.19, 3.05, 33.05], [-3.93, 3.18, 32.64], [-4.25, 4.85, 32.77], [-1.82, 0.46, 32.03], [-4.13, 2.07, 31.26], [-6.72, 3.72, 48.67], [-9.01, 5.19, 48.21], [-6.72, 0.87, 47.6], [-6.41, 2.56, 47.48], [-9.4, 2.55, 47.15], [-6.99, 3.03, 45.81], [-8.78, 3.11, 45.54], [-9.1, 4.81, 45.49], [-6.61, 0.42, 44.73], [-9.15, 2.09, 44.21], [-6.77, 4.78, 42.33], [-9.24, 3.16, 41.83], [-6.77, 2.1, 41.16], [-7.08, 0.42, 41.03], [-8.87, 0.35, 40.7], [-6.47, 5.3, 39.41], [-9.48, 5.23, 39.08], [-9.17, 3.55, 38.95], [-6.84, 2.49, 38.28], [-9.16, 0.87, 37.77], [-6.62, 3.59, 35.93], [-9.08, 5.15, 35.34], [-6.78, 0.86, 34.83], [-6.36, 2.51, 34.63], [-9.51, 2.36, 33.77], [-6.95, 3.17, 33.07], [-8.64, 3.16, 32.44], [-9.06, 4.81, 32.41], [-6.47, 0.46, 32.03], [-8.36, 2.14, 31.0], [-11.52, 3.72, 48.67], [-13.82, 5.19, 48.21], [-11.52, 0.87, 47.6], [-11.21, 2.56, 47.48], [-14.2, 2.55, 47.15], [-11.79, 3.03, 45.81], [-13.58, 3.11, 45.54], [-13.9, 4.81, 45.49], [-11.41, 0.42, 44.73], [-13.95, 2.09, 44.21], [-11.57, 4.78, 42.33], [-14.04, 3.16, 41.83], [-11.57, 2.1, 41.16], [-11.88, 0.42, 41.03], [-13.67, 0.35, 40.7], [-11.27, 5.3, 39.41], [-14.28, 5.23, 39.08], [-13.97, 3.55, 38.95], [-11.64, 2.49, 38.28], [-13.96, 0.87, 37.77], [-11.42, 3.42, 35.69], [-13.86, 5.13, 35.39], [-11.52, 0.7, 34.57], [-11.27, 2.39, 34.32], [-14.32, 2.43, 34.06], [-12.03, 2.84, 32.74], [-13.81, 3.16, 32.47], [-14.01, 4.85, 32.76], [-11.47, 0.19, 31.77], [-14.63, 2.23, 31.18], [-16.32, 3.72, 48.67], [-18.62, 5.19, 48.21], [-16.32, 0.87, 47.6], [-16.01, 2.56, 47.48], [-19.0, 2.55, 47.15], [-16.59, 3.03, 45.81], [-18.38, 3.11, 45.54], [-18.7, 4.81, 45.49], [-16.21, 0.42, 44.73], [-18.75, 2.09, 44.21], [-16.37, 4.78, 42.33], [-18.84, 3.16, 41.83], [-16.37, 2.1, 41.16], [-16.68, 0.42, 41.03], [-18.47, 0.35, 40.7], [-16.07, 5.3, 39.41], [-19.08, 5.23, 39.08], [-18.77, 3.55, 38.95], [-16.44, 2.49, 38.28], [-18.76, 0.87, 37.77], [-16.27, 3.54, 35.88], [-18.64, 5.13, 35.47], [-16.37, 0.79, 34.82], [-16.05, 2.45, 34.57], [-19.04, 2.45, 34.17], [-16.73, 3.0, 32.98], [-18.48, 3.19, 32.61], [-18.81, 4.86, 32.79], [-16.32, 0.37, 32.0], [-18.94, 2.09, 31.28]], "largest_force_eV_per_A": 0.077}, "notes_on_the_results": {"warnings": ["Alone, the slab of Si has states deep in its gap, as a face that isn't fully reconstructed does. Its bare levels, the dipole and the work may therefore be far from a real surface's, and so may the line-up where the crystals hardly bond."]}, "run_times": ["structure search with the learned potential PET-MAD and D3 (250 atoms): 489 s on 16 vCPUs (AMD EPYC).", "r²SCAN+rVV10 potentials and edges of a bulk crystal in our DFT code, 2 runs (2 to 20 atoms): 5 to 19 s each on 16 vCPUs (AMD EPYC, Intel Xeon).", "HSE06 band edges of a bulk crystal in our DFT code (2 atoms): 6 s on 16 vCPUs (Intel Xeon).", "HSE06 band edges of a bulk crystal in our DFT code (20 atoms): 12 s on 60 vCPUs (AMD EPYC).", "r²SCAN+rVV10 relaxation of a slab in our DFT code, 3 runs (120 to 250 atoms): 143 to 848 s each on 16 vCPUs (AMD EPYC).", "r²SCAN+rVV10 single point of a slab in our DFT code, 3 runs (120 to 250 atoms): 47 to 406 s each on 16 vCPUs (AMD EPYC)."]}